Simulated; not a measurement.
{"formula": "FrTcF6", "space_group": "R-3m", "property": "magnetic ordering temperature, exchange couplings and magnons", "method": {"name": "r²SCAN fit to collinear orders' energies, with a classical Monte Carlo", "program": "The DFT code and UppASD 6.0.2", "known_error": "On insulators in our tests, it came within a quarter of the measured ordering temperature for 8 of 17, and was mostly too high."}, "notes": ["These values belong to the calculated collinear order, which may well not be the real one, and another order would have others.", "The couplings are from the energies of collinear orders, with the relaxed crystal held. 14 runs were made, in cells of up to 32 atoms. The k-meshes have 30 to 64 points. The order's distortion, which is averaged out of the structure, is left out of these runs too. It lowers the calculated order, so the model can understate that order's stability and its ordering temperature.", "The Curie–Weiss temperature is much rougher than an ordering temperature, and can have the wrong sign where couplings compete.", "With the same couplings, quantum spins S would have mean-field and Curie–Weiss temperatures (S + 1)/S times as large as these classical ones.", "The values leave out spin–orbit coupling.", "The remaining notes are on the crystal's structure and ground state.", "Nearly all the compounds of Fr from which the hull is built are copies of like elements' compounds, so a missing competing phase is likelier than usual.", "r²SCAN can choose the wrong magnetic order, or give one to a crystal that really has none."], "caution": "Some of these results are doubtful; see the notes after them.", "values": {"curie_temperature_K": null}, "structure": {"cell": {"a": 8.14, "c": 8.17}, "sites": [["Fr", "3a", 0, 0, 0], ["Tc", "3b", 0, 0, 0.5], ["F", "18h", 0.1083, 0.8917, 0.6337]], "relaxed_in": "r²SCAN", "starting_structure": "a guess, made by putting other elements into another crystal's structure, with its cell estimated from like compounds, by learned potentials and a fit to DFT's volumes"}, "ground_state": {"method": "r²SCAN", "program": "dft", "energy_above_hull_meV_per_atom": 0, "magnetic_order": "ferromagnetic", "kind_of_order_is_decided_in_this_method": false}, "notes_on_the_results": {"notes": ["The fit is too poor for any of the figures below to be given as a value. Such a misfit comes from couplings of more than two spins, from orbitals that are filled differently in different orders, or from longer couplings than could be fitted.", "They are fitted to E = −Σ J e·e over pairs of unit vectors, so a positive J favours parallel spins. There are 4 couplings, out to 8.2 Å, which take in those of longer bonds. Of the couplings, 3 are too small to tell from none, and taken as none. The fit misses the energies by 19 meV per spin, where those energies span 78 meV per spin. The spins are Tc 2.0 μB, by the orders' net moments.", "The chief couplings in meV, each with the first atom's number of such neighbours: Tc–Tc −14.0 (6 at 8.14 Å).", "All of one atom's couplings add up to: Tc −84.1 meV.", "Cooled in UppASD, the model ends in a spiral or canted state, 63 meV per spin below this order. In that state the Tc–Tc pairs at 8.14 Å that are parallel in this order have a mean cosine of −0.50.", "In a classical Monte Carlo (UppASD) the cooled state orders at 51 K, against 163 K in mean field. That state isn't the collinear order that was calculated. In one direction its order has next to no stiffness, since its layers or chains are hardly coupled or since couplings cancel, and a lone layer or chain of such spins never quite orders. So the Monte Carlo's figure is only an estimate: the temperature at which the order spreads across the finite sample that was simulated, or across one of its layers. Whether and where the real crystal orders would depend on its anisotropy and on quantum fluctuations, which are left out. The Curie–Weiss temperature is −325 K for these classical spins.", "The remaining notes are on the crystal's structure and ground state.", "The magnetic order is undecided, since the lowest states are too close to rank with confidence.", "A distortion to a lower symmetry strains the crystal by up to 0.4% and shifts atoms by up to 0.03 Å, which is averaged out in the structure that is given.", "Without a U, the gap in r²SCAN of a compound with moments on an open d shell can be several times too narrow."]}, "run_times": {"this_property": ["r²SCAN single point, 12 runs (spin-polarised): from 10 s (16 atoms, 60 k-points) to 63 s (32 atoms, 30 k-points) on 16 vCPUs, summing to 7.4 min.", "r²SCAN single point, 2 runs (16 atoms, 4×4×4 k-mesh, spin-polarised): 24 to 29 s each on 4 vCPUs (Intel Xeon).", "UppASD, classical Heisenberg Monte Carlo temperature scan with the model's ground state (1 spin and 3 couplings per cell, supercells of some thousands of spins): 36 s on 16 vCPUs (Intel Xeon).", "Together these used 2.2 vCPU-hours."]}}